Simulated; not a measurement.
{"film": "amorphous Ga–Zn oxide (Ga:Zn = 1:5)", "defect": "one H in an oxygen vacancy", "series": "Single H atoms in oxygen vacancies in amorphous Ga–Zn oxide (Ga:Zn = 1:5), from site to site", "method": "Plane-wave PAW DFT in our DFT code, at the one k-point (¼, ¼, ¼) and at the film's own fixed lattice. r²SCAN found the structures, with the middle of a smooth cutoff at 330 eV in the searches and then at 540 eV. HSE06, DD-PBE0 and HISS are single points at those structures, at 510 eV. DD-PBE0 has 1/ε∞ = 0.288 of exact exchange, by the film's calculated ε∞, and HISS is a double range-separated hybrid. An even number of electrons was relaxed without spin, and then tested for a lower magnetic state in r²SCAN, but in the hybrids only at saddles with a narrow gap. \"HSE06, relaxed\" is no single point, but has each structure converged again in HSE06. At each charge DFT relaxed starting structures about the site, and for a full shell that stayed there a learned potential proposed more. The lowest form at the site was taken, which needn't be the lowest in the cell. Where hops were searched, it then settled, step by step, into any lower minimum that it reaches with its electrons kept, either over less than 0.2 eV or, if that minimum is no hop away, by a way no higher than its lowest hop. Values are for the settled form unless they say otherwise. Only forms with the H on metal were searched, and a hydroxyl beside trapped electrons may lie lower. Further electrons count as the defect's if a metal within 4.2 Å of the H has a good share of them, so their trap may be a new bond beside it. Some starts at −1 moved metals or an O by 1 to 3 Å to make room for one, and how fast such a form arises is unknown. The learned potential followed up only the first round of those starts, and only where that gave a new or lower form. A hop moves an O or H by over 1.5 Å to another site, or changes what an H is bonded to. It keeps any trapped electrons at every minimum and saddle on its way, and in r²SCAN has a barrier back of at least 0.15 eV. Its barrier is r²SCAN's highest saddle over the start, with no zero-point energy or correction for images. Where it has several, those within 0.1 eV of that one were tested too, and some lower ones, as where its prefactor is large. Its rate adds the waiting time over any of them that lengthens the wait by a quarter or more in some method. An untested one may still be the slowest. A rate is along that one way, and counts no time in any minimum but the start. A hop's end may fall further. A single hop may be undone, so these aren't the activation energies of diffusion. Climbing-image nudged elastic bands (NEBs) ran towards the likeliest neighbouring minima. A saddle was sought at each hump, and any that converged was relaxed down both sides, until saddles, or NEBs with no hump, joined the two ends, or a few rounds had run. The lowest hops found are given, with each sort of end in turn. Rates are from harmonic transition-state theory with quantum modes and no thermal expansion, times Skodje and Truhlar's tunnelling factor for a parabolic barrier. A prefactor is one saddle's rate divided by exp(−barrier/kT), so it includes the zero-point energy, which the barrier leaves out. Every method's rate has r²SCAN's prefactor, in which any other mode within 15 cm⁻¹ of zero counts as 15. The modes are the whole cell's, at the lower cutoff. Structures and charges are r²SCAN's. In, Ga and Zn count as bonded to O within 2.65, 2.35 and 2.5 Å, and to H within 2.45, 2.2 and 2.25. A bond to O is broken or made if it passes that by 0.15 Å on both sides. Coordinates are in Å from the O, the vacant site, the H or the middle of two H.", "film's_making": "The film is modelled by 7 cubic, periodic and stoichiometric cells of 150 atoms, with no surface and no hydrogen of their own. A learned potential cooled each from a melt, at 30 K/ps from 1,900 to 700 K, at no pressure. Most compositions were cooled more slowly, but those like this one then tend to crystallise. 1 more of this film's cells was dropped for beginning to crystallise. r²SCAN relaxed the cells to zero pressure, though a cube keeps a shear stress of about 1 GPa, and aged them: it put a vacancy (neutral, and +2) or a proton at each O, or a hydride beside each metal atom, relaxed, undid that and relaxed again, and kept any form that was over 0.04 eV lower with no O–O or metal–metal bond. A wider search can still find lower ones. A sputtered or ALD film isn't made so, and its structure may differ.", "known_errors": "At 34 sites r²SCAN's search was repeated with twice the effort and another seed. Of their 50 lowest barriers, 37 stayed within 0.05 eV. The rest moved by a median of 24%, and three several-fold, mostly as the defect began in another form. At the full cutoff and with opposite finite differences, 12 hops' r²SCAN prefactors moved by 0.08 of a decade (root mean square; 20%), but the harmonic approximation itself wasn't tested. Converged again in cells eight times as large, in r²SCAN at the lower cutoff, 61 barriers moved by 0.10 eV (root mean square; 12% of their mean), and most where the defect rearranges the film widely. Nine more had saddles whose filled level lay over r²SCAN's conduction edge or within 0.3 eV of it, and at least four of those ionised. Even with their electrons kept at the defect, the nine fell by 25% on average (17% in HSE06 at those structures), and two by over 75%. At the same structures, 31 r²SCAN barriers differed in VASP by 0.05 eV (root mean square; 6%). Against the RPA at the same structures, 36 barriers of defects with H were on average 12% lower in r²SCAN, and 7 to 8% in HSE06 and DD-PBE0, while HISS's scattered by 12%. For 24 of bare vacancies, the root mean square difference was 5% in HSE06 and DD-PBE0, 10% in r²SCAN and 14% in HISS.", "lab_check": "We found no measured barrier or rate that is known to be this defect's, so these values are unchecked. Models of films' anneals and transistors' drift that were built on like calculations have missed their tests against measurements.", "cell": {"atoms": "Ga12 Zn60 O78", "side_Å": 12.34, "film's_density_g/cm³": 5.27}, "site": "cell 5, site 117 (Zn4), an O that was chosen at random, apart from its cell's others", "charges": [{"charge": "+1", "start": {"vacant_O_site_in_the_perfect_film": {"its_metals_(and_how_many_O_each_has)": "Zn at 1.90 Å (4 O), Zn at 1.95 Å (4 O), Zn at 1.99 Å (4 O), Zn at 2.06 Å (4 O)", "Bader_charge_e": -1.29, "electron's_potential_energy_over_the_mean_at_O_eV": -0.23}, "hydrogen_is": "H on metal", "hydrogen": [{"nearest_O_Å": 2.932, "its_metals": "Zn at 1.63 Å (3 O), Zn at 1.85 Å (3 O)", "Bader_charge_e": -0.43}]}, "search": "48 relaxations at neighbouring places, 33 NEBs and 35 saddles", "hops": [{"hop": "from H on metal to a hydroxyl", "saddles_on_the_way": 2, "H_moves_Å": [2.82], "film's_change": {"furthest_move": "Zn by 0.93 Å", "move_over_0.5_Å": "3 Zn and 2 O", "bonds_broken": "4 Zn–O", "bonds_made": "3 Zn–O"}, "saddle": {"its_unstable_mode_moves_most": "H", "hydrogen": [{"nearest_O_Å": 1.601, "its_metals": "Zn at 1.71 Å (3 O)", "Bader_charge_e": -0.05}], "atoms_within_3.5_Å_of_the_moving_H_xyz": "H 0.00 0.00 0.00; O -0.33 1.29 -0.89; Zn 0.20 -0.67 1.56; Zn -0.30 0.07 -2.42; Zn -2.38 -0.54 0.27; O -1.89 -0.88 -1.81; O -1.77 0.14 2.12; Zn 2.14 1.46 0.97; O 0.92 1.08 2.44; Zn 2.46 -0.99 -1.00; O 1.74 0.22 -2.29; Zn 0.29 -2.98 0.13; Zn -1.70 2.51 -0.28; Zn 1.26 2.28 -1.79; O 3.12 -0.18 0.58; Zn -0.92 1.88 2.50; O -3.25 1.16 -0.25", "imaginary_wavenumber_cm⁻¹": 998}, "end": {"hydrogen_is": "a hydroxyl", "hydrogen": [{"nearest_O_Å": 0.967, "next_O_Å": 2.44, "between_those_O_Å": 2.84, "nearest_O's_metals": "Zn at 1.99 Å (4 O), Zn at 2.06 Å (4 O), Zn at 2.24 Å (5 O)", "Bader_charge_e": 0.53}], "trapped_electrons": {"of_the_highest_filled_level": "Zn with 3 O has 15% (and gains 0.52 e), Zn with 3 O has 11% (and gains 0.40 e), Zn with 3 O has 10% (and gains 0.28 e)", "closest_of_those_metals": "Zn–Zn at 2.54 Å, against 3.08 in the perfect film"}}, "end_over_the_start_eV": {"r²SCAN": -0.2, "HSE06": -0.24, "DD-PBE0": -0.21, "HISS": -0.13, "HSE06, relaxed": -0.25}, "barrier_eV": {"r²SCAN": 1.42, "HSE06": 1.56, "DD-PBE0": 1.63, "HISS": 1.78, "HSE06, relaxed": 1.55}, "barrier's_range_across_methods": {"eV": 0.36, "percent_of_their_mean": 23}, "zero-point_change_eV": -0.06, "rates": {"100 °C": {"prefactor_THz": 140.0, "log10_of_the_rate_per_second": {"r²SCAN": -5.1, "HSE06": -6.9, "DD-PBE0": -7.9, "HISS": -9.9, "HSE06, relaxed": -6.8}, "range_in_decades": 4.9, "H's_rate_over_D's": 2.6}, "250 °C": {"prefactor_THz": 76.0, "log10_of_the_rate_per_second": {"r²SCAN": 0.2, "HSE06": -1.1, "DD-PBE0": -1.8, "HISS": -3.3, "HSE06, relaxed": -1.0}, "range_in_decades": 3.5, "H's_rate_over_D's": 1.9}, "400 °C": {"prefactor_THz": 59.0, "log10_of_the_rate_per_second": {"r²SCAN": 3.1, "HSE06": 2.1, "DD-PBE0": 1.6, "HISS": 0.4, "HSE06, relaxed": 2.2}, "range_in_decades": 2.7, "H's_rate_over_D's": 1.7}}}, {"hop": "from H on metal to a hydroxyl", "saddles_on_the_way": 2, "H_moves_Å": [2.35], "film's_change": {"furthest_move": "Zn by 1.03 Å", "move_over_0.5_Å": "1 Zn and 1 O", "bonds_broken": "1 Zn–O", "bonds_made": "2 Zn–O"}, "saddle": {"its_unstable_mode_moves_most": "H", "hydrogen": [{"nearest_O_Å": 1.455, "its_metals": "Zn at 1.78 Å (3 O), Zn at 2.12 Å (4 O)", "Bader_charge_e": -0.01}], "atoms_within_3.5_Å_of_the_moving_H_xyz": "H 0.00 0.00 0.00; O -0.76 -1.15 0.46; Zn 0.58 1.53 0.70; Zn 1.31 -0.96 -1.35; Zn -1.83 -1.16 -1.15; O 0.79 0.40 2.33; Zn -1.21 -0.51 2.17; O 1.88 -1.84 0.31; Zn -1.99 1.78 -0.65; O -0.28 -1.28 -2.47; Zn 0.23 -2.86 0.73; Zn 2.25 -0.76 1.87; O -1.35 2.47 1.16; O -3.22 0.26 -0.76; O -1.41 1.53 -2.68", "imaginary_wavenumber_cm⁻¹": 1273}, "end": {"hydrogen_is": "a hydroxyl", "hydrogen": [{"nearest_O_Å": 0.974, "next_O_Å": 2.05, "between_those_O_Å": 2.69, "nearest_O's_metals": "Zn at 1.95 Å (4 O), Zn at 2.02 Å (4 O), Zn at 2.06 Å (4 O)", "Bader_charge_e": 0.56}], "trapped_electrons": {"of_the_highest_filled_level": "Zn with 3 O has 21% (and gains 0.60 e), Zn with 3 O has 14% (and gains 0.42 e), Zn with 4 O has 5% (and gains 0.15 e)", "closest_of_those_metals": "Zn–Zn at 2.54 Å, against 3.01 in the perfect film"}}, "end_over_the_start_eV": {"r²SCAN": 0.34, "HSE06": 0.31, "DD-PBE0": 0.35, "HISS": 0.55, "HSE06, relaxed": 0.3}, "barrier_eV": {"r²SCAN": 1.49, "HSE06": 1.6, "DD-PBE0": 1.67, "HISS": 1.89, "HSE06, relaxed": 1.6}, "barrier's_range_across_methods": {"eV": 0.41, "percent_of_their_mean": 25}, "zero-point_change_eV": -0.08, "rates": {"100 °C": {"prefactor_THz": 490.0, "log10_of_the_rate_per_second": {"r²SCAN": -5.4, "HSE06": -6.9, "DD-PBE0": -7.8, "HISS": -10.9, "HSE06, relaxed": -6.9}, "range_in_decades": 5.5, "H's_rate_over_D's": 3.8}, "250 °C": {"prefactor_THz": 160.0, "log10_of_the_rate_per_second": {"r²SCAN": -0.1, "HSE06": -1.2, "DD-PBE0": -1.9, "HISS": -4.0, "HSE06, relaxed": -1.2}, "range_in_decades": 3.9, "H's_rate_over_D's": 2.1}, "400 °C": {"prefactor_THz": 100.0, "log10_of_the_rate_per_second": {"r²SCAN": 2.9, "HSE06": 2.0, "DD-PBE0": 1.5, "HISS": -0.2, "HSE06, relaxed": 2.1}, "range_in_decades": 3.0, "H's_rate_over_D's": 1.8}}}, {"hop": "H moves among the metals", "saddles_on_the_way": 4, "H_moves_Å": [3.16], "film's_change": {"furthest_move": "Zn by 0.55 Å", "move_over_0.5_Å": "1 Zn", "bonds_broken": "1 Zn–O", "bonds_made": "2 Zn–O"}, "saddle": {"its_unstable_mode_moves_most": "H", "hydrogen": [{"nearest_O_Å": 2.408, "its_metals": "Zn at 1.63 Å (4 O), Zn at 2.15 Å (4 O)", "Bader_charge_e": -0.42}], "atoms_within_3.5_Å_of_the_moving_H_xyz": "H 0.00 0.00 0.00; Zn -0.58 1.52 -0.09; Zn -1.87 -0.83 -0.67; Zn 0.68 -1.70 1.46; O -1.06 -2.07 0.63; O 1.43 2.17 -0.09; O -2.51 0.77 0.44; Zn 2.47 0.80 0.82; O 2.63 -1.10 0.95; O 1.66 -1.85 -1.99; O -1.26 2.13 -2.25; Ga 2.53 -2.33 -0.48", "imaginary_wavenumber_cm⁻¹": 312}, "end": {"hydrogen_is": "H on metal", "hydrogen": [{"nearest_O_Å": 2.645, "its_metals": "Zn at 1.66 Å (4 O), Zn at 1.75 Å (4 O)", "Bader_charge_e": -0.41}]}, "end_over_the_start_eV": {"r²SCAN": 1.57, "HSE06": 1.65, "DD-PBE0": 1.65, "HISS": 1.7, "HSE06, relaxed": 1.64}, "barrier_eV": {"r²SCAN": 1.72, "HSE06": 1.79, "DD-PBE0": 1.8, "HISS": 1.85, "HSE06, relaxed": 1.78}, "barrier's_range_across_methods": {"eV": 0.13, "percent_of_their_mean": 7}, "zero-point_change_eV": 0.0, "rates": {"100 °C": {"prefactor_THz": 7.3, "log10_of_the_rate_per_second": {"r²SCAN": -10.4, "HSE06": -11.3, "DD-PBE0": -11.4, "HISS": -12.2, "HSE06, relaxed": -11.2}, "range_in_decades": 1.7, "H's_rate_over_D's": 1.4}, "250 °C": {"prefactor_THz": 7.8, "log10_of_the_rate_per_second": {"r²SCAN": -3.7, "HSE06": -4.3, "DD-PBE0": -4.4, "HISS": -5.0, "HSE06, relaxed": -4.3}, "range_in_decades": 1.2, "H's_rate_over_D's": 1.4}, "400 °C": {"prefactor_THz": 8.0, "log10_of_the_rate_per_second": {"r²SCAN": 0.0, "HSE06": -0.5, "DD-PBE0": -0.5, "HISS": -1.0, "HSE06, relaxed": -0.4}, "range_in_decades": 1.0, "H's_rate_over_D's": 1.3}}}]}], "note_on_the_runs": "A run of rough relaxations has up to four, with the time of all and the steps of the longest.", "run_times": ["rough r²SCAN relaxations of a search, in our DFT code, 14 runs (150 atoms): 354 to 978 s each on 4 vCPUs (AMD EPYC).", "rough r²SCAN bands, with their saddles and descents, in our DFT code, 33 runs (150 atoms): 168 to 3,343 s each on 4 vCPUs (AMD EPYC, Intel Xeon).", "r²SCAN saddle search and single point, in our DFT code, 3 runs (150 atoms): 155 to 239 s each on 8 vCPUs (AMD EPYC).", "single points in HSE06, DD-PBE0, HISS, with the search for lower states, in our DFT code, 6 runs (150 atoms): 36 to 73 s each on one H100.", "HSE06 saddle search and single point, in our DFT code, 3 runs (150 atoms): 23 to 27 s each on one H100.", "r²SCAN relaxation and single point, in our DFT code, 3 runs (150 atoms): 161 to 317 s each on 8 vCPUs (AMD EPYC, Intel Xeon).", "HSE06 relaxation and single point, in our DFT code, 3 runs (150 atoms): 21 to 27 s each on one H100.", "the whole cell's rough r²SCAN force constants, by finite differences, in our DFT code, 4 runs (150 atoms): 140 to 164 s each on one H100."]}